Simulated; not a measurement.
{"film": "amorphous In–Ga oxide (In:Ga = 2:1)", "defect": "an added O₂ molecule", "series": "O₂ molecules in amorphous In–Ga oxide (In:Ga = 2:1), from site to site", "method": "Plane-wave PAW DFT in our DFT code, at the one k-point (¼, ¼, ¼) and at the film's own fixed lattice. r²SCAN found the structures, with the middle of a smooth cutoff at 330 eV in the searches and then at 540 eV. HSE06, DD-PBE0 and HISS are single points at those structures, at 510 eV. DD-PBE0 has 1/ε∞ = 0.259 of exact exchange, by the film's calculated ε∞, and HISS is a double range-separated hybrid. An even number of electrons was relaxed without spin, and then tested for a lower magnetic state in r²SCAN, but not in the hybrids. \"HSE06, relaxed\" is no single point, but has each structure converged again in HSE06. At each charge DFT relaxed starting structures about the site. Where a first round of those gave a form of the wanted sort, with an even number of electrons, a learned potential proposed more. The lowest form of that sort was taken, which needn't be the lowest in the cell. Where hops were searched, it then settled, step by step, into any lower minimum that it reaches with its charge kept, either over less than 0.2 eV or, if that minimum is no hop away, by a way no higher than its lowest hop. The film wasn't annealed about it. The two added O stay bonded: as a molecule at 0, a superoxide at −1 and a peroxide at −2. Unlike other even forms, the molecule was relaxed with spin, as a triplet, and has to keep at least 1.4 of its spin of 2 on its own atoms. Two separate added O may lie lower, and so may the charge −4, as two oxide ions. The first starts lay within about 3.5 Å of the chosen O, and were followed wherever they relaxed to. No dispersion correction was added, which would lower a molecule's energy in the film. Its turning and rattling are treated as harmonic vibrations, which is crude in a wide void. A hop moves the defect by over 1.5 Å, or changes which anions are bonded to each other. It keeps its charge all the way, and in r²SCAN has a barrier back of at least 0.15 eV. Ways on which the charge leaves for a band weren't aimed at, and don't count. A hop may only cross the void that it's in, and leaving that can take several times as much, so the lowest doesn't show how mobile it is. It starts beside its cell's widest void, so the barriers to leaving that are probably higher than those between narrower places. Only the triplet's moves to other voids were aimed at, and at most sites only to those in which the molecule has at least 1.6 of its spin. That shuts out narrow voids, and any where it shares its spin with the film's O. A way counts if it keeps 1.4 at every minimum, though it may have less at a saddle. Splitting, or bonding to the film's O as a singlet, may be easier. A hop's barrier is r²SCAN's highest saddle over the start, with no zero-point energy or correction for images. Where it has several, those within 0.1 eV of that one were tested too, and some lower ones, as where its prefactor is large. Its rate adds the waiting time over any of them that lengthens the wait by a quarter or more in some method. An untested one may still be the slowest. A rate is along that one way, and counts no time in any minimum but the start. A hop's end may fall further. A single hop may be undone, so these aren't the activation energies of diffusion. Climbing-image nudged elastic bands (NEBs) ran towards the likeliest neighbouring minima. A saddle was sought at each hump, and any that converged was relaxed down both sides, until saddles, or NEBs with no hump, joined the two ends, or a few rounds had run. The lowest hops found are given, with each sort of end in turn. Rates are from harmonic transition-state theory with quantum modes and no thermal expansion, times Skodje and Truhlar's tunnelling factor for a parabolic barrier. A prefactor is one saddle's rate divided by exp(−barrier/kT), so it includes the zero-point energy, which the barrier leaves out. Every method's rate has r²SCAN's prefactor, in which any other mode within 15 cm⁻¹ of zero counts as 15. The modes are the whole cell's, at the lower cutoff. Structures and charges are r²SCAN's. A way that was still unjoined after a few rounds of NEBs was dropped, unless those put it under every joined hop, in which case more were run. In, Ga and Zn count as bonded to O, F or N within 2.65, 2.35 and 2.5 Å, and to Cl within 0.35 more. Two anions are bonded within 2.1 Å, or 2.3 with Cl. A metal's count of O leaves out an added O₂. Its bond to O is broken or made if it passes that length by 0.15 Å on both sides.", "film's_making": "The film is modelled by 8 cubic, periodic and stoichiometric cells of 180 atoms, with no surface and no hydrogen of their own. A learned potential cooled each from a melt, at 10 K/ps from 1,900 to 700 K, at no pressure. r²SCAN relaxed the cells to zero pressure, though a cube keeps a shear stress of about 1 GPa, and aged them: it put a vacancy (neutral, and +2) or a proton at each O, or a hydride beside each metal atom, relaxed, undid that and relaxed again, and kept any form that was over 0.04 eV lower with no O–O or metal–metal bond. A wider search can still find lower ones. A sputtered or ALD film isn't made so, and its structure may differ.", "known_errors": "At 14 sites of seven such defects in two compositions, r²SCAN's search was repeated with about twice the starts and paths. Two, of F and Cl in an O's place, found lower starts and hadn't ended. Of the others' 14 lowest barriers, eight stayed within 0.05 eV, and six fell, by 3 to 23%, so a lower hop is often missed. Converged again in cells four times as large, in r²SCAN at the lower cutoff, 13 barriers moved by 0.06 eV (root mean square; 4% of their mean), and one of them by about 20%. Another, which moves 26 atoms, didn't converge there. At the same structures, 94 r²SCAN barriers, none of them O₂'s, differed in VASP by 0.05 eV (root mean square; 4% of their mean), and the oxide ion's by 9%. Against the RPA at the same structures, 131 barriers of F, Cl, N₂ and the oxide ion differed by 8% in r²SCAN, 4% in HSE06, 5% in DD-PBE0 and 14% in HISS (root mean squares, over their mean of 1.3 eV). These defects' prefactors weren't tested, and nor was the harmonic approximation.", "lab_check": "We know of no measured barrier or rate that is surely this defect's, so these values are unchecked.", "cell": {"atoms": "In48 Ga24 O108", "side_Å": 13.21, "film's_density_g/cm³": 6.44}, "site": "cell 7, site 140, an O that was chosen beside its cell's widest void", "charges": [{"charge": "0", "start": {"it_is": "a triplet O₂ molecule", "bonds": ["O–O at 1.212 Å"], "its_anions": [{"atom": "O", "its_metals_(and_how_many_O_each_has)": "none", "Bader_charge_e": -0.08, "spin": 0.9}, {"atom": "O", "its_metals_(and_how_many_O_each_has)": "none", "Bader_charge_e": -0.06, "spin": 0.92}]}, "other_charges'_lowest_forms,_with_electrons_at_the_conduction_edge": {"−1": {"away_Å": 1.0, "over_this_start,_with_that_move_but_no_barrier_eV": {"r²SCAN": 0.13, "HSE06": -0.08, "DD-PBE0": -0.42, "HISS": -0.56}}, "−2": {"away_Å": 1.7, "over_this_start,_with_that_move_but_no_barrier_eV": {"r²SCAN": -0.14, "HSE06": -0.35, "DD-PBE0": -1.02, "HISS": -1.12, "HSE06, relaxed": -0.46}}}, "search": "12 relaxations at neighbouring places, 5 NEBs and 6 saddles, some of which may be the same", "hops": "None with a converged saddle, and its charge and spin kept all the way, was found within about 3.5 eV, which doesn't show that there is none.", "notes": ["r²SCAN's search found a way at about 1.85 eV on which its charge or spin doesn't stay in place, and which isn't counted.", "In r²SCAN, HSE06, DD-PBE0, HISS and relaxed HSE06, another charge's lowest form lies under this one, so it may sooner change its charge in a film that has free electrons. Doing so in place may take more."]}], "note_on_the_runs": "A run of rough relaxations has up to four, with the time of all and the steps of the longest.", "run_times": ["rough r²SCAN relaxations of a search, in our DFT code, 3 runs (182 atoms): 820 to 1,824 s each on 8 vCPUs (AMD EPYC, Intel Xeon).", "rough r²SCAN bands, with their saddles and descents, in our DFT code, 5 runs (182 atoms): 294 to 18,434 s each on 8 vCPUs (AMD EPYC, Intel Xeon)."]}